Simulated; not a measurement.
{"material": "P6₃/mcm Hf₅Ge₃(10-11) on P4mm PbTiO₃(210)", "family": "metals on semiconductors and insulators", "design": {"substrate": "PbTiO3", "film": "Hf5Ge3", "fit": 1}, "method": "One abrupt interface between two stoichiometric slabs in vacuum, at 0 K, with the film strained to the substrate. Indices are on the axes of each space group's standard setting. Each crystal was relaxed beforehand in r²SCAN+rVV10 in VASP. The learned potential PET-MAD ranked its faces and endings, and with D3 chose the arrangement, and but for magnetic metals and some other magnets set the film's thinning and inner displacements and each slab's far face, which DFT holds as they are. r²SCAN+rVV10 in our DFT code (PAW, 480 eV, dipole correction) relaxed up to 6 Å on each side of the interface, and the same atoms of each slab alone, for up to three pairs of endings. The values are those of the pair with the highest work of separation less the cost of its two cuts, which is the potential's less what the bare slabs gain in DFT. Band edges are those of the unstrained bulk crystals in HSE06, plus any spin–orbit shift from r²SCAN in VASP, lined up by the atoms' potentials in each slab's middle, and followed to the interface along any field there.", "check_against_measurements": {"summary": "The barriers were compared with published measurements on 249 pairs, whatever face was measured and with a pair's two barriers related by its measured gap, and were 0.45 eV off for electrons and 0.53 for holes (root mean square), with the largest misses on wide gaps. Their differences between two substrates under one metal beat predicting none, though for electrons only narrowly without the gaps of over 5 eV, but those between two metals on one substrate didn't: they were 0.44 eV off against 0.38, though 70% of those measured at 0.2 eV or more had the right sign. The works were compared with those of 62 pairs, mostly from liquid drops on ceramics or glass and then raised by 28% (the median by which the solid metals' calculated surface energies exceed their liquids' measured surface tensions), and were 0.76 J/m² too high on average, most of all on nitrides, SiC and diamond, and their differences were worse than predicting none (1.04 against 0.54 J/m²). The dipole is unchecked. Where two metals' barriers were calculated to differ by 0.65 eV or more, the measured difference was typically a third of that, so a ranking of metals is the calculation's, and may not hold in real contacts. The 25 electron barriers that were calculated at 0.6 eV or less, with 1.5 eV or more for holes, were 0.5 eV too low on average. About a fifth of the library was added after this comparison: most of its magnets, ordered alloys and semimetals, every crystal of over 24 atoms, and those with Pr, Nd or a noble gas. Eleven electron barriers with those metals, seven of them Cr's, were then 0.77 eV off, or 0.43 without Cr on BN, which was 2.2 eV too low. Three more were stopped unfinished.", "properties": {"electron barrier": {"bar": "missed, with an error in a change of substrate of 0.63 eV, against a bar of 0.40 and 1.31 for predicting no change", "least_change_taken_as_resolved": "0.65 eV"}, "hole barrier": {"bar": "missed, with an error in a change of substrate of 0.80 eV, against a bar of 0.40 and 1.71 for predicting no change", "least_change_taken_as_resolved": "0.8 eV"}}, "failed": {"a barrier's change between two metals on one substrate": "an error of 0.44 eV, against a bar of 0.40 and 0.38 for predicting no change", "work of separation": "an error in a change of 1.04 J/m², against a bar of 0.45 and 0.54 for predicting no change"}}, "known_limit": "Against measurements of liquid metals on crystals with a gap, this method's works of separation did worse than predicting no change. They are those of ideal, clean faces, and can be many times the measured ones, above all on diamond, SiC and nitrides.", "warnings": ["Nothing tests how far the two crystals would react in time, or whether this interface could be grown. Other faces, endings or oxygen contents can give very different values."], "caution": "Some of these results are doubtful; see the notes after them.", "substrate": {"formula": "PbTiO3", "space_group": "P4mm", "lattice_lengths_A": [3.895, 3.895, 4.133], "face": "(210)", "cells_in_the_ending": 1, "outer_planes_before_relaxing": "PbO, TiO₂ at 0.9 Å, PbO at 1.7 Å, TiO₂ at 2.6 Å", "on_the_relaxed_bare_face": "each element's outermost atom lies at a depth of 0.0 Å for O, 0.4 Å for Pb and 1.2 Å for Ti", "hse06_gap_eV": 2.86, "r2scan_rvv10_gap_without_spin_orbit_coupling_eV": 2.0, "spin_orbit_coupling_included": true, "bare_ionisation_energy_eV": 6.09, "bare_electron_affinity_eV": 3.23}, "film": {"formula": "Hf5Ge3", "space_group": "P6_3/mcm", "lattice_lengths_A": [7.929, 7.929, 5.502], "face": "(10-11)", "cells_in_the_ending": 1, "outer_planes_before_relaxing": "Hf₂, HfGe at 0.7 Å, HfGe at 1.1 Å, HfGe at 1.5 Å", "on_the_relaxed_bare_face": "each element's outermost atom lies at a depth of 0.0 Å for Hf and 0.2 Å for Ge", "note": "The lattice lengths are the unstrained crystal's, and the bare levels the strained film's.", "bare_work_function_eV": 3.66}, "fit": "1 cell of Hf₅Ge₃(10-11) on 2 of PbTiO₃(210), with [1-210] along [001], in 72.0 Å² and 158 atoms; the film is strained by +4.2% and −1.0% in the plane and −0.8% along its normal", "values": {"electron_barrier_eV": 0.31, "hole_barrier_eV": 2.55, "work_of_separation_J_per_m2": 2.95, "shortest_distance_across_A": 2.01, "interface_dipole_eV": 0.11}, "standard_errors": {"electron_barrier_eV": 0.2, "hole_barrier_eV": 0.2, "interface_dipole_eV": 0.2}, "definitions": {"electron_barrier_eV": "The substrate's conduction edge less the Fermi level.", "hole_barrier_eV": "The Fermi level less the substrate's valence edge.", "work_of_separation_J_per_m2": "The energy to part the interface into two relaxed slabs, with the film still strained.", "shortest_distance_across_A": "The shortest distance between an atom of the substrate and one of the film.", "interface_dipole_eV": "How far joining raises the film's levels against the substrate's, from where a common vacuum level puts them.", "standard_errors": "Rough allowances for tied endings, a field in a slab, charge in r²SCAN's bands or a semimetal's gap on the k-mesh. They aren't statistical, and leave out the method's own error."}, "search": ["the learned potential PET-MAD, with D3's dispersion, relaxed 120 placings of 6 pairs of endings, and has a work of separation of 3.06 J/m² for this one", "PbTiO₃ ends, before relaxing and in one cell of its face, in PbO, TiO₂ at 0.9 Å, PbO at 1.7 Å, TiO₂ at 2.6 Å", "Hf₅Ge₃ ends, before relaxing and in one cell of its face, in Hf₂, HfGe at 0.7 Å, HfGe at 1.1 Å, HfGe at 1.5 Å"], "other_endings": ["in the same DFT with PbTiO₃ ending in TiO₂, PbO at 0.9 Å, TiO₂ at 1.7 Å, PbO at 2.6 Å, which ranks 0.23 J/m² behind: electron barrier 0.63 eV, hole barrier 2.23 eV, dipole −0.23 eV and work of separation 2.73 J/m², with a bare ionisation energy of 6.12 eV for PbTiO₃ and Hf–O nearest across (its joined cell's furthest atom, of Pb, moved 1.57 Å; less sure, for a rearranged joined cell and the start of a reaction or of mixing)", "in the same DFT with Hf₅Ge₃ ending in Hf, HfGe at 0.6 Å, HfGe at 1.1 Å, HfGe at 1.5 Å (the cut goes through a plane of Hf₂, and leaves it partly filled, with Hf), which ranks 0.29 J/m² behind: electron barrier 0.30 eV, hole barrier 2.56 eV, dipole +0.28 eV and work of separation 2.68 J/m², with a bare work function of 3.81 eV for Hf₅Ge₃ and Hf–O nearest across (its joined cell's furthest atom, of Pb, moved 1.73 Å; less sure, for charge in r²SCAN's own bands and a rearranged joined cell)"], "bonding": "shortest distance across 2.01 Å (Hf–O, the film's atom first); contacts within 1.17 times their covalent radii and 0.7 Å of both atoms' shortest: Hf–O 12.5 per nm² at 2.01–2.71 Å, Ge–Pb 4.2 per nm² at 2.88–3.04 Å, Hf–Pb 2.8 per nm² at 3.03–3.16 Å", "structure": {"cell_A": [[-8.266, 0.0, 0.0], [-4.133, -8.71, 0.0], [0.0, 0.0, 46.08]], "symbols": "Ti O O Pb O Ti O O Pb O Ti O O Pb O Ti O O Pb O Ti O O Pb O Ti O O Pb O Ti O O Pb O Ti O O Pb O Ti O O Pb O Ti O O Pb O Ti O O Pb O Ti O O Pb O Ti O O Pb O Ti O O Pb O Ti O O Pb O Ti O O Pb O Ti O O Pb O Ti O O Pb O Ti O O Pb O Ti O O Pb O Ti O O Pb O Ti O O Pb O Ge Hf Hf Ge Hf Ge Hf Hf Ge Hf Hf Ge Hf Ge Hf Hf Ge Hf Hf Ge Hf Ge Hf Hf Ge Hf Hf Ge Hf Ge Hf Hf Ge Hf Hf Ge Hf Ge Hf Hf Ge Hf Hf Ge Hf Ge Hf Hf", "substrate_atoms": 110, "positions_from_the_learned_potential_A": [[-6.01, -5.99, 7.48], [-7.72, -6.19, 7.02], [-5.88, -1.53, 7.41], [-4.03, -0.29, 8.07], [-5.82, -4.36, 8.15], [-6.05, -2.55, 8.86], [-7.87, -2.52, 9.06], [-5.76, -7.05, 8.9], [-8.23, -5.09, 10.01], [-5.7, -0.88, 9.95], [-6.03, -7.89, 10.75], [-7.8, -7.84, 10.71], [-5.71, -3.52, 10.77], [-8.27, -1.76, 11.58], [-5.7, -6.1, 11.59], [-6.04, -4.36, 12.49], [-7.82, -4.36, 12.49], [-5.72, -0.0, 12.49], [-8.25, -6.97, 13.36], [-5.72, -2.61, 13.36], [-6.04, -0.87, 14.23], [-7.82, -0.87, 14.23], [-5.72, -5.23, 14.23], [-8.25, -3.48, 15.11], [-5.72, -7.84, 15.11], [-6.04, -6.1, 15.98], [-7.82, -6.1, 15.98], [-5.72, -1.74, 15.98], [-4.12, 0.0, 16.85], [-5.72, -4.36, 16.85], [-6.04, -2.61, 17.72], [-7.82, -2.61, 17.72], [-5.72, -6.97, 17.72], [-8.25, -5.23, 18.59], [-5.72, -0.87, 18.59], [-6.04, -7.84, 19.46], [-7.82, -7.84, 19.46], [-5.72, -3.48, 19.46], [-8.26, -1.78, 20.28], [-5.69, -6.11, 20.39], [-6.02, -4.27, 21.21], [-7.8, -4.33, 21.3], [-5.71, -8.69, 21.22], [-8.25, -7.08, 21.99], [-5.67, -2.56, 21.94], [-6.1, -0.9, 22.96], [-7.89, -0.94, 22.86], [-5.63, -5.1, 23.03], [-8.04, -3.28, 24.01], [-5.73, -7.8, 23.81], [-5.65, -6.15, 24.51], [-7.24, -5.68, 25.22], [-5.96, -2.01, 24.4], [-4.29, -0.25, 26.09], [-5.78, -5.89, 27.46], [-10.14, -5.99, 7.48], [-3.58, -6.19, 7.02], [-1.74, -1.53, 7.41], [-8.16, -0.29, 8.07], [-9.96, -4.36, 8.15], [-1.92, -2.55, 8.86], [-3.74, -2.52, 9.06], [-9.89, -7.05, 8.9], [-4.1, -5.09, 10.01], [-1.57, -0.88, 9.95], [-10.17, -7.89, 10.75], [-11.93, -7.84, 10.71], [-9.84, -3.52, 10.77], [-4.13, -1.76, 11.58], [-9.83, -6.1, 11.59], [-10.17, -4.36, 12.49], [-3.69, -4.36, 12.49], [-1.59, -0.0, 12.49], [-4.12, -6.97, 13.36], [-1.59, -2.61, 13.36], [-1.9, -0.87, 14.23], [-3.69, -0.87, 14.23], [-9.86, -5.23, 14.23], [-4.12, -3.48, 15.11], [-9.86, -7.84, 15.11], [-10.17, -6.1, 15.98], [-3.69, -6.1, 15.98], [-1.59, -1.74, 15.98], [-8.25, 0.0, 16.85], [-9.86, -4.36, 16.85], [-1.9, -2.61, 17.72], [-3.69, -2.61, 17.72], [-9.86, -6.97, 17.72], [-4.12, -5.23, 18.59], [-1.59, -0.87, 18.59], [-10.17, -7.84, 19.46], [-11.96, -7.84, 19.46], [-9.86, -3.48, 19.46], [-4.11, -1.73, 20.28], [-9.85, -6.1, 20.42], [-10.16, -4.3, 21.24], [-3.66, -4.35, 21.2], [-9.81, -8.7, 21.16], [-4.08, -7.02, 21.8], [-1.59, -2.62, 22.14], [-1.83, -0.87, 22.99], [-3.61, -0.89, 22.96], [-10.02, -5.14, 23.11], [-4.03, -3.14, 23.93], [-9.88, -7.8, 23.65], [-10.48, -6.25, 24.44], [-3.93, -5.56, 25.18], [-1.58, -1.8, 24.9], [-11.88, -8.66, 25.91], [-9.77, -5.56, 26.02], [-9.38, -4.0, 38.91], [-2.74, -1.67, 39.06], [-5.0, -7.99, 38.51], [-7.77, -7.77, 38.73], [-6.95, -5.08, 38.5], [-5.38, -2.86, 38.25], [-7.95, -2.04, 37.53], [-10.03, -6.54, 37.63], [-4.46, -5.79, 37.1], [-2.92, -3.45, 36.96], [-4.83, -0.81, 36.63], [-1.95, -0.86, 36.52], [-6.96, -6.87, 36.22], [-8.6, -4.58, 36.18], [-5.99, -3.86, 35.53], [-12.13, -8.26, 35.52], [-9.5, -7.49, 34.93], [-2.85, -5.19, 34.84], [-9.14, -2.58, 34.44], [-3.81, -2.57, 34.45], [-7.0, -8.63, 34.06], [-5.38, -6.34, 33.98], [-8.01, -5.59, 33.39], [-5.97, -1.27, 33.38], [-0.33, -0.53, 32.78], [-11.12, -6.92, 32.68], [-4.82, -4.29, 32.31], [-10.18, -4.3, 32.3], [-2.86, -1.69, 31.94], [-8.61, -8.05, 31.84], [-5.96, -7.32, 31.27], [-7.97, -3.01, 31.28], [-5.36, -2.27, 30.61], [-6.99, -0.01, 30.58], [-9.14, -5.99, 30.17], [-3.75, -6.05, 30.14], [-2.86, -3.47, 29.73], [-1.2, -1.17, 29.76], [-3.82, -0.33, 29.21], [-6.02, -4.72, 29.2], [-8.6, -3.88, 28.54], [-6.91, -1.76, 28.24], [-5.16, -7.68, 28.26], [-10.28, -7.69, 28.21], [-3.24, -5.36, 27.2], [-4.38, -2.8, 27.51], [-1.71, -1.91, 26.9], [-7.97, -6.13, 27.05]], "relaxed_positions_A": [[-6.01, -5.99, 7.48], [-7.72, -6.19, 7.02], [-5.88, -1.53, 7.41], [-4.03, -0.29, 8.07], [-5.82, -4.36, 8.15], [-6.05, -2.55, 8.86], [-7.87, -2.52, 9.06], [-5.76, -7.05, 8.9], [-8.23, -5.09, 10.01], [-5.7, -0.88, 9.95], [-6.03, -7.89, 10.75], [-7.8, -7.84, 10.71], [-5.71, -3.52, 10.77], [-8.27, -1.76, 11.58], [-5.7, -6.1, 11.59], [-6.04, -4.36, 12.49], [-7.82, -4.36, 12.49], [-5.72, 0.0, 12.49], [-8.25, -6.97, 13.36], [-5.72, -2.61, 13.36], [-6.04, -0.87, 14.23], [-7.82, -0.87, 14.23], [-5.72, -5.23, 14.23], [-8.25, -3.48, 15.11], [-5.72, -7.84, 15.11], [-6.04, -6.1, 15.98], [-7.82, -6.1, 15.98], [-5.72, -1.74, 15.98], [-4.12, 0.0, 16.85], [-5.72, -4.36, 16.85], [-6.04, -2.61, 17.72], [-7.82, -2.61, 17.72], [-5.72, -6.97, 17.72], [-8.25, -5.23, 18.59], [-5.72, -0.87, 18.59], [-6.04, -7.84, 19.46], [-7.82, -7.84, 19.46], [-5.72, -3.48, 19.46], [-8.25, -1.8, 20.34], [-5.69, -6.11, 20.38], [-6.02, -4.28, 21.22], [-7.8, -4.35, 21.29], [-5.71, -8.7, 21.21], [-8.24, -7.05, 22.02], [-5.74, -2.54, 21.89], [-6.08, -0.92, 22.94], [-7.89, -0.94, 22.88], [-5.65, -5.1, 23.03], [-8.04, -3.24, 24.04], [-5.75, -7.8, 23.75], [-5.64, -6.16, 24.49], [-7.23, -5.76, 25.22], [-5.94, -2.01, 24.4], [-4.39, -0.24, 26.11], [-5.82, -5.85, 27.48], [-10.14, -5.99, 7.48], [-3.58, -6.19, 7.02], [-1.74, -1.53, 7.41], [-8.16, -0.29, 8.07], [-9.96, -4.36, 8.15], [-1.92, -2.55, 8.86], [-3.74, -2.52, 9.06], [-9.89, -7.05, 8.9], [-4.1, -5.09, 10.01], [-1.57, -0.88, 9.95], [-10.17, -7.89, 10.75], [-11.93, -7.84, 10.71], [-9.84, -3.52, 10.77], [-4.13, -1.76, 11.58], [-9.83, -6.1, 11.59], [-10.17, -4.36, 12.49], [-3.69, -4.36, 12.49], [-1.59, 0.0, 12.49], [-4.12, -6.97, 13.36], [-1.59, -2.61, 13.36], [-1.9, -0.87, 14.23], [-3.69, -0.87, 14.23], [-9.86, -5.23, 14.23], [-4.12, -3.48, 15.11], [-9.86, -7.84, 15.11], [-10.17, -6.1, 15.98], [-3.69, -6.1, 15.98], [-1.59, -1.74, 15.98], [-8.25, 0.0, 16.85], [-9.86, -4.36, 16.85], [-1.9, -2.61, 17.72], [-3.69, -2.61, 17.72], [-9.86, -6.97, 17.72], [-4.12, -5.23, 18.59], [-1.59, -0.87, 18.59], [-10.17, -7.84, 19.46], [-11.96, -7.84, 19.46], [-9.86, -3.48, 19.46], [-4.11, -1.74, 20.32], [-9.86, -6.1, 20.4], [-10.18, -4.31, 21.24], [-3.68, -4.35, 21.17], [-9.82, -8.68, 21.15], [-4.07, -7.05, 21.82], [-1.59, -2.62, 22.13], [-1.86, -0.88, 23.0], [-3.64, -0.9, 22.93], [-10.05, -5.17, 23.1], [-3.95, -3.12, 24.15], [-9.86, -7.81, 23.66], [-10.48, -6.27, 24.46], [-3.93, -5.55, 25.19], [-1.65, -1.77, 24.87], [-11.88, -8.66, 25.93], [-9.73, -5.53, 26.01], [-9.39, -3.99, 38.9], [-2.75, -1.66, 39.06], [-5.02, -7.97, 38.51], [-7.78, -7.76, 38.72], [-6.96, -5.07, 38.5], [-5.39, -2.84, 38.25], [-7.97, -2.03, 37.53], [-10.04, -6.52, 37.62], [-4.47, -5.78, 37.1], [-2.94, -3.44, 36.96], [-4.84, -0.79, 36.63], [-1.96, -0.84, 36.51], [-6.97, -6.86, 36.21], [-8.61, -4.56, 36.18], [-6.0, -3.85, 35.53], [-12.14, -8.24, 35.52], [-9.51, -7.48, 34.93], [-2.86, -5.18, 34.84], [-9.15, -2.56, 34.44], [-3.82, -2.55, 34.44], [-7.01, -8.62, 34.06], [-5.39, -6.32, 33.97], [-8.02, -5.58, 33.38], [-5.98, -1.26, 33.37], [-0.34, -0.52, 32.78], [-11.14, -6.9, 32.68], [-4.81, -4.29, 32.31], [-10.19, -4.28, 32.31], [-2.85, -1.67, 31.93], [-8.62, -8.04, 31.85], [-5.99, -7.29, 31.28], [-7.99, -3.0, 31.29], [-5.36, -2.24, 30.65], [-7.0, 0.01, 30.56], [-9.14, -5.97, 30.19], [-3.76, -6.03, 30.15], [-2.89, -3.44, 29.72], [-1.2, -1.14, 29.73], [-3.83, -0.31, 29.22], [-6.01, -4.66, 29.17], [-8.65, -3.84, 28.52], [-6.91, -1.72, 28.25], [-5.13, -7.63, 28.26], [-10.3, -7.67, 28.22], [-3.18, -5.31, 27.23], [-4.42, -2.77, 27.51], [-1.76, -1.84, 26.91], [-7.99, -6.11, 27.05]], "largest_force_eV_per_A": 0.047}, "notes_on_the_results": {"warnings": ["The Fermi level has reached r²SCAN's own conduction band, whose carriers hold it back, so the barriers are less sure. The edges are read just behind the relaxed atoms.", "The joined cell has rearranged, moving an atom of O in PbTiO₃ by 2.4 Å, and another search could end elsewhere.", "The crystals have begun to react or mix, and the values include that. These atoms have lost at least half of their shortest bonds to their own crystal, and are bonded to the other: 1 Pb of PbTiO₃ (from O to Ge) and 1 O of PbTiO₃ (from Ti to Hf)."]}, "run_times": ["structure search with the learned potential PET-MAD and D3 (158 atoms): 957 s on 16 vCPUs (AMD EPYC).", "r²SCAN+rVV10 potentials and edges of a bulk crystal in our DFT code (5 atoms): 4 s on 16 vCPUs (AMD EPYC).", "HSE06 band edges of a bulk crystal in our DFT code (5 atoms): 10 s on 16 vCPUs (AMD EPYC).", "r²SCAN+rVV10 relaxation of a slab in our DFT code, 7 runs (48 to 158 atoms): 66 to 585 s each on 16 vCPUs (AMD EPYC, Intel Xeon).", "r²SCAN+rVV10 single point of a slab in our DFT code, 7 runs (48 to 158 atoms): 66 to 1,228 s each on 16 vCPUs (AMD EPYC, Intel Xeon)."]}